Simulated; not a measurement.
{"film": "amorphous In–Ga oxide (In:Ga = 1:2)", "defect": "an added H₂ molecule", "series": "H₂ molecules in amorphous In–Ga oxide (In:Ga = 1:2), from site to site", "method": "Plane-wave PAW DFT in our DFT code, at the one k-point (¼, ¼, ¼) and at the film's own fixed lattice. r²SCAN found the structures, with the middle of a smooth cutoff at 330 eV in the searches and then at 540 eV. HSE06, DD-PBE0 and HISS are single points at those structures, at 510 eV. DD-PBE0 has 1/ε∞ = 0.284 of exact exchange, by the film's calculated ε∞, and HISS is a double range-separated hybrid. An even number of electrons was relaxed without spin, and then tested for a lower magnetic state in r²SCAN, but in the hybrids only at saddles with a narrow gap. \"HSE06, relaxed\" is no single point, but has each structure converged again in HSE06. At each charge DFT relaxed starting structures about the site, and for a full shell that stayed there a learned potential proposed more. The lowest form at the site was taken, which needn't be the lowest in the cell. Where hops were searched, it then settled, step by step, into any lower minimum that it reaches with its electrons kept, either over less than 0.2 eV or, if that minimum is no hop away, by a way no higher than its lowest hop. Values are for the settled form unless they say otherwise. Only intact H₂ was searched, and a split pair may lie lower. Its turning is treated as a harmonic vibration, which is crude in a wide void. A hop moves an O or H by over 1.5 Å to another site, or changes what an H is bonded to. It keeps any trapped electrons at every minimum and saddle on its way, and in r²SCAN has a barrier back of at least 0.15 eV. Its barrier is r²SCAN's highest saddle over the start, with no zero-point energy or correction for images. Where it has several, those within 0.1 eV of that one were tested too, and some lower ones, as where its prefactor is large. Its rate adds the waiting time over any of them that lengthens the wait by a quarter or more in some method. An untested one may still be the slowest. A rate is along that one way, and counts no time in any minimum but the start. A hop's end may fall further. A single hop may be undone, so these aren't the activation energies of diffusion. Climbing-image nudged elastic bands (NEBs) ran towards the likeliest neighbouring minima. A saddle was sought at each hump, and any that converged was relaxed down both sides, until saddles, or NEBs with no hump, joined the two ends, or a few rounds had run. The lowest hops found are given, with each sort of end in turn. Rates are from harmonic transition-state theory with quantum modes and no thermal expansion, times Skodje and Truhlar's tunnelling factor for a parabolic barrier. A prefactor is one saddle's rate divided by exp(−barrier/kT), so it includes the zero-point energy, which the barrier leaves out. Every method's rate has r²SCAN's prefactor, in which any other mode within 15 cm⁻¹ of zero counts as 15. The modes are the whole cell's, at the lower cutoff. Structures and charges are r²SCAN's. In, Ga and Zn count as bonded to O within 2.65, 2.35 and 2.5 Å, and to H within 2.45, 2.2 and 2.25. A bond to O is broken or made if it passes that by 0.15 Å on both sides. Coordinates are in Å from the O, the vacant site, the H or the middle of two H.", "film's_making": "The film is modelled by 8 cubic, periodic and stoichiometric cells of 180 atoms, with no surface and no hydrogen of their own. A learned potential cooled each from a melt, at 10 K/ps from 1,900 to 700 K, at no pressure. r²SCAN relaxed the cells to zero pressure, though a cube keeps a shear stress of about 1 GPa, and aged them: it put a vacancy (neutral, and +2) or a proton at each O, or a hydride beside each metal atom, relaxed, undid that and relaxed again, and kept any form that was over 0.04 eV lower with no O–O or metal–metal bond. A wider search can still find lower ones. A sputtered or ALD film isn't made so, and its structure may differ.", "known_errors": "At 34 sites r²SCAN's search was repeated with twice the effort and another seed. Of their 50 lowest barriers, 37 stayed within 0.05 eV. The rest moved by a median of 24%, and three several-fold, mostly as the defect began in another form. At the full cutoff and with opposite finite differences, 12 hops' r²SCAN prefactors moved by 0.08 of a decade (root mean square; 20%), but the harmonic approximation itself wasn't tested. Converged again in cells eight times as large, in r²SCAN at the lower cutoff, 61 barriers moved by 0.10 eV (root mean square; 12% of their mean), and most where the defect rearranges the film widely. Nine more had saddles whose filled level lay over r²SCAN's conduction edge or within 0.3 eV of it, and at least four of those ionised. Even with their electrons kept at the defect, the nine fell by 25% on average (17% in HSE06 at those structures), and two by over 75%. At the same structures, 31 r²SCAN barriers differed in VASP by 0.05 eV (root mean square; 6%). Against the RPA at the same structures, 36 barriers of defects with H were on average 12% lower in r²SCAN, and 7 to 8% in HSE06 and DD-PBE0, while HISS's scattered by 12%. For 24 of bare vacancies, the root mean square difference was 5% in HSE06 and DD-PBE0, 10% in r²SCAN and 14% in HISS.", "lab_check": "We found no measured barrier or rate that is known to be this defect's, so these values are unchecked. Models of films' anneals and transistors' drift that were built on like calculations have missed their tests against measurements.", "cell": {"atoms": "In24 Ga48 O108", "side_Å": 13.04, "film's_density_g/cm³": 5.82}, "site": "cell 5, site 112, an O that was chosen beside its cell's widest void", "charges": [{"charge": "0", "start": {"hydrogen_is": "H₂", "hydrogen": [{"nearest_O_Å": 2.152, "other_H_Å": 0.75, "Bader_charge_e": 0.0}, {"nearest_O_Å": 2.404, "other_H_Å": 0.75, "Bader_charge_e": 0.0}]}, "search": "33 relaxations at neighbouring places, 37 NEBs and 40 saddles", "ionising": "It can give electrons to the conduction band, as it becomes two hydroxyls. In r²SCAN the lowest such way found has its top 2.08 eV over the start. That is only an upper bound, and has no rate, since the band lies well over its true edge at this k-point.", "hops": [{"hop": "from H₂ to one H on metal and a hydroxyl", "saddles_on_the_way": 1, "H_moves_Å": [0.54, 1.5], "film's_change": {"furthest_move": "Ga by 0.53 Å", "move_over_0.5_Å": "1 Ga", "bonds_broken": "1 Ga–O", "bonds_made": "1 Ga–O"}, "saddle": {"its_unstable_mode_moves_most": "H", "hydrogen": [{"nearest_O_Å": 2.252, "its_metals": "Ga at 1.86 Å (5 O)", "other_H_Å": 0.978, "Bader_charge_e": -0.42}, {"nearest_O_Å": 1.278, "next_O_Å": 2.53, "between_those_O_Å": 3.01, "nearest_O's_metals": "Ga at 1.92 Å (4 O), In at 2.17 Å (6 O), In at 2.31 Å (5 O)", "other_H_Å": 0.978, "Bader_charge_e": 0.4}], "atoms_within_3.5_Å_of_the_moving_H_xyz": "H 0.00 0.00 0.00; H -0.48 -0.85 0.08; O 0.51 1.17 -0.01; O 1.05 -0.85 2.15; O 0.54 -0.35 -2.47; In 0.42 1.34 2.15; Ga -0.53 -2.05 1.49; O 2.46 -0.79 -0.42; Ga 1.26 -1.80 -1.45; Ga 2.36 1.04 -0.49; In -1.36 2.08 -1.03; O -2.68 0.70 -0.27; O -1.60 -0.73 2.42; O 0.96 -2.88 0.50; O -1.59 1.94 1.84; Ga 2.45 -1.74 1.19; O -0.37 -2.64 -1.87; Ga -2.81 0.46 1.62; Ga -0.99 -1.26 -2.99", "imaginary_wavenumber_cm⁻¹": 816}, "end": {"hydrogen_is": "one H on metal and a hydroxyl", "hydrogen": [{"nearest_O_Å": 2.544, "its_metals": "Ga at 1.61 Å (5 O)", "other_H_Å": 1.774, "Bader_charge_e": -0.47}, {"nearest_O_Å": 0.984, "next_O_Å": 2.14, "between_those_O_Å": 2.77, "nearest_O's_metals": "Ga at 1.99 Å (4 O), In at 2.23 Å (6 O), In at 2.42 Å (5 O)", "other_H_Å": 1.774, "Bader_charge_e": 0.59}]}, "end_over_the_start_eV": {"r²SCAN": 0.22, "HSE06": 0.23, "DD-PBE0": 0.25, "HISS": 0.37, "HSE06, relaxed": 0.23}, "barrier_eV": {"r²SCAN": 0.51, "HSE06": 0.58, "DD-PBE0": 0.62, "HISS": 0.77, "HSE06, relaxed": 0.59}, "barrier's_range_across_methods": {"eV": 0.26, "percent_of_their_mean": 42}, "zero-point_change_eV": -0.07, "rates": {"100 °C": {"prefactor_THz": 60.0, "log10_of_the_rate_per_second": {"r²SCAN": 6.9, "HSE06": 5.9, "DD-PBE0": 5.4, "HISS": 3.4, "HSE06, relaxed": 5.8}, "range_in_decades": 3.5, "H's_rate_over_D's": 2.8}, "250 °C": {"prefactor_THz": 24.0, "log10_of_the_rate_per_second": {"r²SCAN": 8.5, "HSE06": 7.8, "DD-PBE0": 7.4, "HISS": 6.0, "HSE06, relaxed": 7.7}, "range_in_decades": 2.5, "H's_rate_over_D's": 2.4}, "400 °C": {"prefactor_THz": 15.0, "log10_of_the_rate_per_second": {"r²SCAN": 9.3, "HSE06": 8.8, "DD-PBE0": 8.5, "HISS": 7.4, "HSE06, relaxed": 8.8}, "range_in_decades": 1.9, "H's_rate_over_D's": 2.1}}}, {"hop": "from H₂ to one H on metal and a hydroxyl", "saddles_on_the_way": 1, "H_moves_Å": [0.44, 1.8], "film's_change": {"furthest_move": "Ga by 0.69 Å", "move_over_0.5_Å": "1 Ga and 1 O", "bonds_broken": "2 Ga–O", "bonds_made": "1 Ga–O"}, "saddle": {"its_unstable_mode_moves_most": "H", "hydrogen": [{"nearest_O_Å": 2.28, "its_metals": "Ga at 1.82 Å (5 O)", "other_H_Å": 0.898, "Bader_charge_e": -0.37}, {"nearest_O_Å": 1.391, "next_O_Å": 2.54, "between_those_O_Å": 2.81, "nearest_O's_metals": "Ga at 1.85 Å (4 O), Ga at 1.92 Å (5 O)", "other_H_Å": 0.898, "Bader_charge_e": 0.34}], "atoms_within_3.5_Å_of_the_moving_H_xyz": "H 0.00 0.00 0.00; H -0.37 -0.30 0.76; O 0.61 0.22 -1.23; Ga 1.75 -1.22 -0.67; Ga -0.55 -0.83 -2.23; O 1.04 2.21 0.71; Ga -0.13 -1.34 2.23; O -2.25 1.37 0.41; O 0.37 -2.27 -1.42; O 1.38 -2.15 1.14; In -0.85 2.77 -0.22; O -2.26 -0.85 -1.63; O 2.91 -0.06 0.27; O 1.43 -0.16 2.81; Ga 2.75 1.78 0.21; Ga -3.32 0.00 -0.26; O -1.21 -0.02 3.14; O -0.41 2.49 -2.31", "imaginary_wavenumber_cm⁻¹": 474}, "end": {"hydrogen_is": "one H on metal and a hydroxyl", "hydrogen": [{"nearest_O_Å": 2.564, "its_metals": "Ga at 1.58 Å (5 O)", "other_H_Å": 2.148, "Bader_charge_e": -0.44}, {"nearest_O_Å": 0.985, "next_O_Å": 1.82, "between_those_O_Å": 2.72, "nearest_O's_metals": "Ga at 1.90 Å (4 O), Ga at 2.00 Å (5 O)", "other_H_Å": 2.148, "Bader_charge_e": 0.61}]}, "end_over_the_start_eV": {"r²SCAN": 0.04, "HSE06": 0.01, "DD-PBE0": 0.01, "HISS": 0.06, "HSE06, relaxed": 0.02}, "barrier_eV": {"r²SCAN": 0.68, "HSE06": 0.79, "DD-PBE0": 0.83, "HISS": 0.98, "HSE06, relaxed": 0.79}, "barrier's_range_across_methods": {"eV": 0.3, "percent_of_their_mean": 37}, "zero-point_change_eV": -0.05, "rates": {"100 °C": {"prefactor_THz": 16.0, "log10_of_the_rate_per_second": {"r²SCAN": 4.0, "HSE06": 2.6, "DD-PBE0": 2.0, "HISS": 0.0, "HSE06, relaxed": 2.6}, "range_in_decades": 4.0, "H's_rate_over_D's": 1.9}, "250 °C": {"prefactor_THz": 8.8, "log10_of_the_rate_per_second": {"r²SCAN": 6.4, "HSE06": 5.4, "DD-PBE0": 4.9, "HISS": 3.5, "HSE06, relaxed": 5.3}, "range_in_decades": 2.9, "H's_rate_over_D's": 1.8}, "400 °C": {"prefactor_THz": 6.0, "log10_of_the_rate_per_second": {"r²SCAN": 7.7, "HSE06": 6.9, "DD-PBE0": 6.6, "HISS": 5.5, "HSE06, relaxed": 6.9}, "range_in_decades": 2.2, "H's_rate_over_D's": 1.7}}}, {"hop": "H₂ moves to another place", "saddles_on_the_way": 3, "H_moves_Å": [3.55, 4.07], "film's_change": {"furthest_move": "O by 1.73 Å", "move_over_0.5_Å": "4 O, 3 Ga and 1 In", "bonds_broken": "1 In–O and 3 Ga–O", "bonds_made": "3 In–O and 1 Ga–O"}, "saddle": {"its_unstable_mode_moves_most": "H", "hydrogen": [{"nearest_O_Å": 2.299, "other_H_Å": 0.747, "Bader_charge_e": -0.06}, {"nearest_O_Å": 1.999, "other_H_Å": 0.747, "Bader_charge_e": 0.03}], "atoms_within_3.5_Å_of_the_moving_H_xyz": "H 0.00 0.00 0.00; H 0.31 0.19 0.65; O -0.32 0.39 -2.24; Ga -0.93 -1.21 -1.75; O 0.02 -2.28 -0.46; Ga 1.59 -1.87 0.38; O 0.99 1.77 1.68; O -2.21 0.82 1.33; In -0.95 2.44 0.88; O 2.59 -0.52 1.15; O -2.46 -1.31 -0.78; O -0.23 2.71 -1.11; Ga 1.47 2.32 -1.69; Ga 2.70 1.36 1.16; Ga -3.41 -0.43 0.64", "imaginary_wavenumber_cm⁻¹": 317}, "end": {"hydrogen_is": "H₂", "hydrogen": [{"nearest_O_Å": 2.147, "other_H_Å": 0.748, "Bader_charge_e": -0.01}, {"nearest_O_Å": 2.5, "other_H_Å": 0.748, "Bader_charge_e": 0.0}]}, "end_over_the_start_eV": {"r²SCAN": 0.97, "HSE06": 0.98, "DD-PBE0": 0.98, "HISS": 0.99, "HSE06, relaxed": 1.0}, "barrier_eV": {"r²SCAN": 1.26, "HSE06": 1.3, "DD-PBE0": 1.29, "HISS": 1.3, "HSE06, relaxed": 1.3}, "barrier's_range_across_methods": {"eV": 0.04, "percent_of_their_mean": 3}, "zero-point_change_eV": 0.0, "other_saddles_that_slow_it": [{"over_r²SCAN's_highest_eV": {"r²SCAN": -0.02, "HSE06": -0.06, "DD-PBE0": -0.08, "HISS": -0.13}, "imaginary_wavenumber_cm⁻¹": 224, "zero-point_change_eV": 0.02, "prefactor_THz": {"100 °C": 2.1, "250 °C": 2.4, "400 °C": 2.6}}, {"over_r²SCAN's_highest_eV": {"r²SCAN": -0.07, "HSE06": -0.07, "DD-PBE0": -0.06, "HISS": -0.04}, "imaginary_wavenumber_cm⁻¹": 84, "zero-point_change_eV": 0.01, "prefactor_THz": {"100 °C": 0.65, "250 °C": 0.68, "400 °C": 0.69}}], "rates": {"100 °C": {"prefactor_THz": 4.2, "log10_of_the_rate_per_second": {"r²SCAN": -4.9, "HSE06": -5.2, "DD-PBE0": -5.2, "HISS": -5.4, "HSE06, relaxed": -5.3}, "range_in_decades": 0.5, "H's_rate_over_D's": 1.3}, "250 °C": {"prefactor_THz": 4.4, "log10_of_the_rate_per_second": {"r²SCAN": -0.1, "HSE06": -0.3, "DD-PBE0": -0.3, "HISS": -0.5, "HSE06, relaxed": -0.3}, "range_in_decades": 0.4, "H's_rate_over_D's": 1.2}, "400 °C": {"prefactor_THz": 4.5, "log10_of_the_rate_per_second": {"r²SCAN": 2.6, "HSE06": 2.4, "DD-PBE0": 2.4, "HISS": 2.3, "HSE06, relaxed": 2.4}, "range_in_decades": 0.3, "H's_rate_over_D's": 1.2}}, "notes": ["Its rates, and H's over D's (in r²SCAN), count the other saddles given too, while the barrier and the prefactor beside them are those of r²SCAN's highest alone. A height over it is from single points at both saddles, as the search left them, with spin tested only at a narrow gap. Relaxed HSE06 takes HSE06's."]}]}], "note_on_the_runs": "A run of rough relaxations has up to four, with the time of all and the steps of the longest.", "run_times": ["rough r²SCAN relaxations of a search, in our DFT code, 9 runs (182 atoms): 432 to 1,443 s each on 4 vCPUs (AMD EPYC, Intel Xeon).", "rough r²SCAN bands, with their saddles and descents, in our DFT code, 18 runs (182 atoms): 342 to 2,971 s each on 8 vCPUs (AMD EPYC, Intel Xeon).", "rough r²SCAN bands, with their saddles and descents, in our DFT code, 19 runs (182 atoms): 252 to 4,777 s each on 4 vCPUs (AMD EPYC, Intel Xeon).", "r²SCAN saddle search and single point, in our DFT code, 4 runs (182 atoms): 231 to 487 s each on 8 vCPUs (AMD EPYC, Intel Xeon).", "single points in HSE06, DD-PBE0, HISS, with the search for lower states, in our DFT code, 6 runs (182 atoms): 42 to 58 s each on one H100.", "HSE06 saddle search and single point, in our DFT code, 3 runs (182 atoms): 31 to 38 s each on one H100.", "r²SCAN relaxation and single point, in our DFT code, 3 runs (182 atoms): 177 to 185 s each on 8 vCPUs (AMD EPYC).", "HSE06 relaxation and single point, in our DFT code, 3 runs (182 atoms): 26 to 29 s each on one H100.", "the whole cell's rough r²SCAN force constants, by finite differences, in our DFT code, 6 runs (182 atoms): 201 to 285 s each on one H100.", "single points in r²SCAN, HSE06, DD-PBE0, HISS, with the search for lower states, in our DFT code, 3 runs (182 atoms): 46 to 61 s each on one H100."]}